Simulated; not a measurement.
{"formula": "Ti(AsO4)F", "space_group": "C2/c", "property": "infrared spectrum", "method": {"name": "r²SCAN, from the harmonic vibrations at Γ and the Born charges", "program": "dft", "known_error": "In our tests of r²SCAN on 200 measured infrared and Raman lines of 41 crystals, half of the frequencies were within 1.6% and nine in ten within 7%, soft ones worst, but no intensity was compared with a measurement."}, "notes": ["By symmetry, the optical modes are 8Ag + 10Bg, seen in Raman spectra alone; and 10Au + 11Bu, seen in infrared spectra alone.", "Only a few kinds of bond are examined in naming a mode's motion, so it may also stretch others.", "The lines are at their harmonic, transverse frequencies. Stability away from Γ wasn't calculated. Intensities are areas, averaged over directions and for a mole of the formula as it's written. A relative one has the largest as 100, and is null where symmetry forbids the line. Brackets give the direction of the field that is absorbed. Only the main shares of the kinetic energy are given.", "The remaining notes are on the crystal's structure and ground state.", "In a wide-gap oxide of Ti, V, Nb, Ta, Mo or W, the gap in r²SCAN is typically 0 to 15% below the measured edge of absorption, by our tests."], "caution": "Some of these results are doubtful; see the notes after them.", "structure": {"cell": {"a": 7.58, "b": 7.289, "c": 7.474, "beta": 119.65}, "sites": [["Ti", "4c", 0.25, 0.25, 0], ["As", "4e", 0, 0.1342, 0.25], ["O", "8f", 0.1156, 0.2702, 0.1589], ["O", "8f", 0.1716, -0.0007, 0.9412], ["F", "4e", 0, 0.6797, 0.25]], "relaxed_in": "r²SCAN", "starting_structure": "a guess, made by putting other elements into another crystal's structure, and relaxing or resizing it with learned potentials"}, "values": {"infrared_active_lines": 21, "strongest_line_cm-1": 796, "its_intensity_km_per_mol": 1694, "total_intensity_km_per_mol": 9429, "highest_polar_longitudinal_frequency_cm-1": 990, "lines": [{"frequency_cm-1": 84, "symmetry": "Bg", "relative_intensity": null, "raman_active": true, "kinetic_energy": "O 59%, As 25%, F 16%"}, {"frequency_cm-1": 103, "symmetry": "Bu (⊥ b)", "relative_intensity": 6, "raman_active": false, "kinetic_energy": "Ti 74%, As 18%"}, {"frequency_cm-1": 125, "symmetry": "Bg", "relative_intensity": null, "raman_active": true, "kinetic_energy": "O 50%, As 32%, F 17%", "motion": "shifts AsO₄ groups"}, {"frequency_cm-1": 157, "symmetry": "Au (∥ b)", "relative_intensity": 2, "raman_active": false, "kinetic_energy": "O 75%", "motion": "turns AsO₄ groups"}, {"frequency_cm-1": 175, "symmetry": "Bg", "relative_intensity": null, "raman_active": true, "kinetic_energy": "O 46%, As 33%, F 22%"}, {"frequency_cm-1": 176, "symmetry": "Ag", "relative_intensity": null, "raman_active": true, "kinetic_energy": "O 88%", "motion": "turns AsO₄ groups"}, {"frequency_cm-1": 184, "symmetry": "Bu (⊥ b)", "relative_intensity": 6, "raman_active": false, "kinetic_energy": "O 39%, F 37%, Ti 17%"}, {"frequency_cm-1": 191, "symmetry": "Bu (⊥ b)", "relative_intensity": 0, "raman_active": false, "kinetic_energy": "O 76%", "motion": "turns AsO₄ groups"}, {"frequency_cm-1": 198, "symmetry": "Au (∥ b)", "relative_intensity": 6, "raman_active": false, "kinetic_energy": "F 41%, O 34%, As 18%"}, {"frequency_cm-1": 222, "symmetry": "Ag", "relative_intensity": null, "raman_active": true, "kinetic_energy": "As 53%, O 46%", "motion": "shifts AsO₄ groups"}, {"frequency_cm-1": 237, "symmetry": "Bu (⊥ b)", "relative_intensity": 46, "raman_active": false, "kinetic_energy": "O 38%, Ti 31%, F 23%"}, {"frequency_cm-1": 238, "symmetry": "Au (∥ b)", "relative_intensity": 18, "raman_active": false, "kinetic_energy": "Ti 47%, O 45%"}, {"frequency_cm-1": 243, "symmetry": "Bu (⊥ b)", "relative_intensity": 82, "raman_active": false, "kinetic_energy": "O 64%, Ti 20%", "motion": "bends AsO₄ groups"}, {"frequency_cm-1": 257, "symmetry": "Ag", "relative_intensity": null, "raman_active": true, "kinetic_energy": "F 84%"}, {"frequency_cm-1": 299, "symmetry": "Bg", "relative_intensity": null, "raman_active": true, "kinetic_energy": "O 54%, F 45%"}, {"frequency_cm-1": 302, "symmetry": "Bu (⊥ b)", "relative_intensity": 10, "raman_active": false, "kinetic_energy": "O 63%, F 21%"}, {"frequency_cm-1": 303, "symmetry": "Au (∥ b)", "relative_intensity": 10, "raman_active": false, "kinetic_energy": "O 84%, Ti 16%", "motion": "bends AsO₄ groups"}, {"frequency_cm-1": 321, "symmetry": "Ag", "relative_intensity": null, "raman_active": true, "kinetic_energy": "O 92%", "motion": "bends AsO₄ groups"}, {"frequency_cm-1": 355, "symmetry": "Bg", "relative_intensity": null, "raman_active": true, "kinetic_energy": "As 51%, O 48%"}, {"frequency_cm-1": 364, "symmetry": "Au (∥ b)", "relative_intensity": 0, "raman_active": false, "kinetic_energy": "O 57%, F 28%", "motion": "bends AsO₄ groups"}, {"frequency_cm-1": 373, "symmetry": "Bg", "relative_intensity": null, "raman_active": true, "kinetic_energy": "O 86%"}, {"frequency_cm-1": 394, "symmetry": "Ag", "relative_intensity": null, "raman_active": true, "kinetic_energy": "O 88%", "motion": "bends AsO₄ groups"}, {"frequency_cm-1": 398, "symmetry": "Bu (⊥ b)", "relative_intensity": 22, "raman_active": false, "kinetic_energy": "F 80%", "motion": "stretches Ti–F"}, {"frequency_cm-1": 423, "symmetry": "Au (∥ b)", "relative_intensity": 43, "raman_active": false, "kinetic_energy": "Ti 64%, O 31%"}, {"frequency_cm-1": 447, "symmetry": "Au (∥ b)", "relative_intensity": 2, "raman_active": false, "kinetic_energy": "Ti 86%"}, {"frequency_cm-1": 449, "symmetry": "Bu (⊥ b)", "relative_intensity": 39, "raman_active": false, "kinetic_energy": "Ti 48%, O 28%, As 23%", "motion": "stretches Ti–O"}, {"frequency_cm-1": 469, "symmetry": "Bg", "relative_intensity": null, "raman_active": true, "kinetic_energy": "O 70%, As 21%", "motion": "bends AsO₄ groups"}, {"frequency_cm-1": 471, "symmetry": "Ag", "relative_intensity": null, "raman_active": true, "kinetic_energy": "O 86%", "motion": "bends AsO₄ groups"}, {"frequency_cm-1": 489, "symmetry": "Bu (⊥ b)", "relative_intensity": 6, "raman_active": false, "kinetic_energy": "O 51%, Ti 29%, As 17%", "motion": "stretches Ti–O"}, {"frequency_cm-1": 499, "symmetry": "Bg", "relative_intensity": null, "raman_active": true, "kinetic_energy": "F 75%, O 17%", "motion": "stretches Ti–F"}, {"frequency_cm-1": 515, "symmetry": "Au (∥ b)", "relative_intensity": 3, "raman_active": false, "kinetic_energy": "O 59%, Ti 26%, As 15%", "motion": "bends AsO₄ groups"}, {"frequency_cm-1": 761, "symmetry": "Bu (⊥ b)", "relative_intensity": 62, "raman_active": false, "kinetic_energy": "O 83%, As 17%", "motion": "stretches As–O antisymmetrically"}, {"frequency_cm-1": 773, "symmetry": "Au (∥ b)", "relative_intensity": 86, "raman_active": false, "kinetic_energy": "O 82%, As 17%", "motion": "stretches As–O antisymmetrically"}, {"frequency_cm-1": 796, "symmetry": "Bu (⊥ b)", "relative_intensity": 100, "raman_active": false, "kinetic_energy": "O 83%, As 16%", "motion": "stretches As–O antisymmetrically"}, {"frequency_cm-1": 812, "symmetry": "Ag", "relative_intensity": null, "raman_active": true, "kinetic_energy": "O 85%", "motion": "stretches As–O antisymmetrically"}, {"frequency_cm-1": 813, "symmetry": "Bg", "relative_intensity": null, "raman_active": true, "kinetic_energy": "O 86%", "motion": "stretches As–O antisymmetrically"}, {"frequency_cm-1": 929, "symmetry": "Au (∥ b)", "relative_intensity": 7, "raman_active": false, "kinetic_energy": "O 95%", "motion": "stretches As–O symmetrically"}, {"frequency_cm-1": 952, "symmetry": "Bg", "relative_intensity": null, "raman_active": true, "kinetic_energy": "O 83%", "motion": "stretches As–O antisymmetrically"}, {"frequency_cm-1": 956, "symmetry": "Ag", "relative_intensity": null, "raman_active": true, "kinetic_energy": "O 100%", "motion": "stretches As–O symmetrically"}]}, "ground_state": {"method": "r²SCAN", "program": "dft", "energy_above_hull_meV_per_atom": 0, "magnetic_order": "none"}, "notes_on_the_results": {"notes": ["The second strongest line, at 773 cm⁻¹, is 86% as strong as the strongest, so a small error could make them change places.", "The Born charges, as means over directions and each element's atoms, are 5.79 for Ti, 4.86 for As, −2.28 for O and −1.51 for F. A line's dipole needn't follow from the mean Born charges, since their principal values run from 4.01 to 7.31 for Ti, from −4.69 to −1.02 for O and from −3.22 to −0.62 for F."]}, "run_times": {"this_property": ["r²SCAN DFPT Γ-point phonons, permittivity and Born charges with their ground state (14 atoms, 63 k-points, further k-points of its own for the field's response): 28 s on 16 vCPUs (AMD EPYC)."]}}